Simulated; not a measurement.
{"reaction": "Ga(CH3)3 + Al(CH3)2Cl → Ga(CH3)2Cl + Al(CH3)3", "what": "Exchange of ligands in the gas: CH3 on Ga changes places with Cl on the Al of Al(CH3)2Cl.", "about": "One reaction of two uncharged molecules in the gas. The first is a precursor for atomic layer or chemical vapour deposition, a fragment of one or the product of its earlier exchanges, and the other a co-reactant, etchant, by-product or radical that it may meet. Such reactions run where doses overlap, and are only analogues of those on a surface. The reaction was listed by rule, so the same pair may react faster in another way, and its molecules may never have been made. Each is taken as a monomer, though some, such as BH3 and many of Al's, dimerise. Formulas show which atoms are joined, and no multiple bonds.", "method": {"program": "PySCF 2.15.1, in Gaussian basis sets with density fitting. Elements beyond Kr have scalar-relativistic core potentials, and lighter ones no relativity.", "search": "The learned potential OrbMol-v2 searched each molecule's shapes, conformers and spins. It sought the path from random guesses with the bonds half made, and by drawing the free molecules together, and followed each saddle down on both sides. Isomers of one complex are taken to interconvert freely.", "structures": "The lowest few forms of each molecule and the lowest path's saddles were relaxed in ωB97X-D3(BJ), in def2-TZVP with def2-SVP on C and H. So were that path's intermediates, and the reactants' complex and the deepest one where the potential binds them by over 34 kJ/mol, in one whole spin. That functional also gave the harmonic vibrations (by finite differences), the dipoles, the Mayer bond orders and the Hirshfeld charges, whose free atoms are spherical, spin-restricted Hartree–Fock ones.", "energies": "Single points on those structures in def2-TZVPD, with no counterpoise correction. ωB97M-V is the main method, and each molecule has the spin that is lowest in it. Open shells are unrestricted, and so is a singlet saddle, pair's complex or molecule with a partly filled d shell, where ωB97X-D3(BJ) finds that lower. Those states were tested for stability only in that functional, from which the others start. The d⁰ molecules of Cr, Ru and Os were tested too, unless a doubt says otherwise, but are taken as open shells only where all four functionals prefer that by 8 kJ/mol or more, since exact exchange favours it. Other singlet molecules are restricted and untested. r²SCAN has no exact exchange, and usually puts barriers too low. Spin–orbit coupling is left out, but for the levels of free O, OH and halogen atoms, which are from separate first-order PBE0 runs in our DFT code.", "CCSD(T)": "On restricted Hartree–Fock orbitals with a frozen core, in def2-TZVPP, plus MP2's change on going to def2-QZVPP. It isn't extrapolated to a complete basis. Transition metals' outer s and p shells, and the d shells of Ga to Br and In to I, are correlated in these valence bases with no counterpoise correction, which overbinds their saddles and complexes (by up to 26 kJ/mol, or 39%, in a few tests in MP2).", "thermal_terms": "Ideal gases at 1 bar, of rigid rotors with unscaled harmonic vibrations, each in one conformer. The entropy of modes under about 100 cm⁻¹ is damped by Grimme's formula. All the methods share these terms.", "rates": "Transition-state theory from the free reactants over each saddle, with Eckart's tunnelling. That is in series with their meeting, as hard spheres 5 Å across, and with the products' parting, by detailed balance with such a meeting (or for a single product, with its falling apart at kT/h). They're forward rates, in the limit of high pressure, with any complex in a steady state. An error of 10 kJ/mol changes one eightfold at 300 °C. The shared entropies' error can be tenfold too, and isn't in the spread."}, "known_errors": ["Against measurements on small molecules, ωB97M-V missed three of our five marks. Its reaction enthalpies are off by 7 kJ/mol on average (8%) in 27 cases with no transition metal, which passed, and by 20 (24%) in 14 with one, which missed. Its 16 rates of abstraction are off threefold on average, which passed. Its 12 other rates are off twentyfold, and their changes between like cases by 106%, which missed. The worst are its only two of transition metals: Ti(NMe2)4 with NH3 is ten million times too slow, for no known reason, and Fe(CO)4 with H2, which changes spin, 20,000 times too fast. Its 20 activation energies are off by 7 kJ/mol (42%), which missed. In that order CCSD(T), which lacks that Ti case, is off by 6%, 16%, elevenfold, eightfold and 21%. Four more cases have no calculated rate. Nearly all the rates are of silanes and germanes, and none is of Mo, W, Ru, Rh or Ir, nor of an exchange between centres, a silylation, an addition to an oxo or a transfer of O.", "In 47 random cases with a rate, most of them small, a separate search from other random starts gave one over ten times higher in 1 (2%), by 300,000 times, and over ten times lower in 2.", "DFT refines only the potential's lowest saddle for a stage, unless that fails. "], "molecules": {"Ga(CH3)3": {"spin": "singlet", "reacting_bonds": ["Ga–C 1.97 Å, order 1.03"], "charges_e": ["Ga +0.52"], "dipole_D": 0.0, "symmetry_number": 6}, "Al(CH3)2Cl": {"spin": "singlet", "reacting_bonds": ["Al–Cl 2.11 Å, order 1.14"], "charges_e": ["Al +0.58"], "dipole_D": 2.18, "symmetry_number": 2}, "Ga(CH3)2Cl": {"spin": "singlet", "reacting_bonds": ["Ga–Cl 2.17 Å, order 1.04"], "charges_e": ["Ga +0.53"], "dipole_D": 2.94, "symmetry_number": 2}, "Al(CH3)3": {"spin": "singlet", "reacting_bonds": ["Al–C 1.96 Å, order 1.05"], "dipole_D": 0.01, "symmetry_number": 6}}, "reaction_enthalpy_at_298_K_kJ_mol": {"ωB97M-V": 22.5, "PW6B95-D3(BJ)": 20.7, "PBE0-D3(BJ)": 20.9, "r²SCAN-D4": 21.4, "CCSD(T)": 26.5, "range": "5.8 kJ/mol, 26% of their mean size", "signs": "agree"}, "of_which_zero_point_kJ_mol": -0.7, "reaction_entropy_at_298_K_J_mol_K": -2.5, "ωB97M-V_reaction_free_energy_at_1_bar_kJ_mol": {"100 °C": 23.5, "200 °C": 23.7, "300 °C": 23.9, "400 °C": 24.0}, "paths": [{"whole_spin": "singlet", "tries": 64, "path": "The lowest found. A lower one may exist.", "stages": [{"no_barrier": "On the potential the free reactants can fall together into the products' complex with no barrier. ωB97X-D3(BJ) single points at 15 places on that approach, from +3 to -101 kJ/mol over those molecules in their lowest spins, show none over 4 kJ/mol, though one between two of them wouldn't show, and that functional and basis tend to bind more than ωB97M-V does."}], "lowest_complexes_found": [{"what": "the products' complex", "enthalpy_over_the_free_reactants_at_298_K_kJ_mol": {"ωB97M-V": -69.4, "PW6B95-D3(BJ)": -71.5, "PBE0-D3(BJ)": -74.5, "r²SCAN-D4": -76.9, "range": "7.5 kJ/mol, 10% of their mean size", "signs": "agree"}, "entropy_at_298_K_J_mol_K": -182.3, "parting": ["Ga–C 2.16 Å, order 0.58", "Al–Cl 2.27 Å, order 0.69"], "forming": ["Ga–Cl 2.40 Å, order 0.46", "Al–C 2.15 Å, order 0.57"], "charge_on_the_first_reactants_atoms_e": 0.09}, {"what": "the reactants' complex", "enthalpy_over_the_free_reactants_at_298_K_kJ_mol": {"ωB97M-V": -59.4, "PW6B95-D3(BJ)": -61.5, "PBE0-D3(BJ)": -67.3, "r²SCAN-D4": -71.2, "range": "11.8 kJ/mol, 18% of their mean size", "signs": "agree"}, "entropy_at_298_K_J_mol_K": -201.0, "parting": ["Ga–C 2.20 Å, order 0.50", "Al–Cl 2.13 Å, order 1.12"], "forming": ["Ga–Cl 3.81 Å, order 0.00", "Al–C 2.09 Å, order 0.65"], "other_bonds_between_the_two": ["Ga–Al 2.55 Å, order 0.24", "Ga–C 2.20 Å, order 0.50"], "charge_on_the_first_reactants_atoms_e": 0.08}]}], "rates": {"no_saddle": "The methods enter only by the reaction's free energy, so their agreement says nothing of the rate's error.", "°C": [100, 200, 300, 400], "log10_rate_constant_cm3_per_molecule_and_s": {"ωB97M-V": [-12.8, -12.1, -11.6, -11.2], "PW6B95-D3(BJ)": [-12.5, -11.9, -11.4, -11.1], "PBE0-D3(BJ)": [-12.5, -11.9, -11.4, -11.1], "r²SCAN-D4": [-12.6, -11.9, -11.5, -11.1], "CCSD(T)": [-13.3, -12.5, -11.9, -11.5], "range": [0.8, 0.6, 0.5, 0.4]}, "ωB97M-V_log10_chance_per_collision": [-3.3, -2.6, -2.2, -1.9], "ωB97M-V_limited_at_300_°C_by": "the products' parting, so this is only a ceiling, and the need to line up can make the real rate far lower"}, "run_times": ["search over shapes, conformers and spins, with the learned potential OrbMol-v2, 4 runs (10 to 13 atoms): 19 to 28 s each on 4 vCPUs (AMD EPYC, Intel Xeon).", "ωB97X-D3(BJ) relaxations and vibrations, and single points in four functionals, in PySCF, 4 runs (10 to 13 atoms): 141 to 341 s each on 4 vCPUs (AMD EPYC, Intel Xeon).", "search for a reaction's path, with the learned potential OrbMol-v2 (23 atoms): 415 s on 16 vCPUs (Intel Xeon).", "ωB97X-D3(BJ) single points along a path, in PySCF (23 atoms): 329 s on 8 vCPUs (AMD EPYC).", "ωB97X-D3(BJ) relaxation of a complex, its vibrations, and single points in four functionals, in PySCF, 2 runs (23 atoms): 1,758 to 1,958 s each on 8 vCPUs (AMD EPYC).", "CCSD(T) in a triple-zeta basis, and MP2 in that and a quadruple-zeta one, in PySCF, 4 runs (10 to 13 atoms): 167 to 567 s each on 8 vCPUs (AMD EPYC, Intel Xeon)."]}